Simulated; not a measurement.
{"property": "segregation of a dopant, solute or vacancy to a planar fault", "host": "AlAs", "host_structure": "zinc-blende", "fault": "intrinsic stacking fault on (1 1 1)", "guest": "S on a site of As, at a charge of +1", "series": ["Guests on sites of As at the intrinsic stacking fault on (1 1 1) in zinc-blende AlAs"], "definition": "A segregation energy is that of the cell with the guest at a site, less that with it at the reference, 12.7 Å from the fault's middle. A negative one means that the fault binds the guest. The cell has a uniform background of opposite charge, and no free carriers. The record is for this charge alone, which needn't be the stable one. The fault is polar: in r²SCAN an electron's potential energy steps by +0.049 eV across it, as the height rises towards the cation face. So a positive guest lies 0.049 eV higher anywhere below the fault, until free carriers screen the step. Its energies are shifted to count from the crystal on the other side, with the repeated cell's own field taken out. Every method takes r²SCAN's step, so they agree more than they otherwise would.", "method": "r²SCAN in our DFT code, with plane waves and PAW, in a fixed periodic cell of 192 sites, in which the faults lie 26 Å apart and the guest 13.9 Å from its images. The learned potential PET-MAD, which knows no charge, relaxed 20 starts, with the guest or its neighbours pushed off each site. r²SCAN relaxed every atom, from each ideal site, shaken and without symmetry. The plane waves faded out smoothly about a cutoff of 390 eV, with Gaussian smearing of 0.01 eV, and energies are taken to zero width. The k-mesh was 2×2×1, shifted off Γ. Our DFT code's search for lower electronic states ran on each final structure, and included magnetic ones. HSE06 and PBEsol repeated the main sites as single points on r²SCAN's structures, at 300 and 300 eV. The structures were scaled by 0.999 for PBEsol, which brings the pure host to that functional's own volume. As one of a random few per cent, r²SCAN's single points were repeated in VASP 6.6.1, at 520 eV and from our DFT code's moments. There is no spin–orbit coupling, and no vibration or temperature. Neighbours are listed out to 3.00 Å, or to 1.22 times the nearest one's distance if that is more.", "known_errors": "No segregation energy has been checked against a measurement. Wider or longer cells moved ten guests' energies by 0.003 eV (3%) on average, and at most by 0.019. A search with about three times the starts, and harder shakes, changed one of 32 cases drawn at random by over 0.01 eV: an interstitial H, by 0.08. None of those guests had a lone pair.", "segregation_energy_on_the_site_nearest_the_fault's_middle_eV": {"r2SCAN": 0.026, "HSE06": 0.027, "PBEsol": 0.026, "r2SCAN in VASP": 0.026}, "agreement": "The methods agree on the sign. They span 0.001, or 4% of their mean size.", "lowest_site_near_the_fault": {"height_ang": 2.88, "segregation_energy_eV": {"r2SCAN": 0.004, "HSE06": 0.002, "PBEsol": 0.003, "r2SCAN in VASP": 0.005}}, "sites": [{"height_ang": -0.41, "segregation_energy_eV": {"r2SCAN": 0.026, "HSE06": 0.027, "PBEsol": 0.026, "r2SCAN in VASP": 0.026}, "r2SCAN": {"without_the_guest": {"stacking": "hexagonal", "neighbours_ang": "3 Al at 2.461, 1 Al at 2.467", "bader_charge_e": -2.11}, "neighbours_ang": "3 Al at 2.473, 1 Al at 2.480", "move_off_the_site_ang": 0.0, "bader_charge_e": -1.67, "gap_on_a_mesh_that_misses_the_band_edges_eV": 2.08}}, {"height_ang": 2.88, "segregation_energy_eV": {"r2SCAN": 0.004, "HSE06": 0.002, "PBEsol": 0.003, "r2SCAN in VASP": 0.005}, "r2SCAN": {"without_the_guest": {"stacking": "hexagonal", "neighbours_ang": "3 Al at 2.459, 1 Al at 2.467", "bader_charge_e": -2.11}, "neighbours_ang": "3 Al at 2.472, 1 Al at 2.480", "move_off_the_site_ang": 0.0, "bader_charge_e": -1.67, "gap_on_a_mesh_that_misses_the_band_edges_eV": 2.09}}, {"height_ang": -3.7, "segregation_energy_eV": {"r2SCAN": 0.048}, "r2SCAN": {"without_the_guest": {"stacking": "cubic", "neighbours_ang": "4 Al at 2.461", "bader_charge_e": -2.11}, "neighbours_ang": "4 Al at 2.474", "move_off_the_site_ang": 0.0, "bader_charge_e": -1.67, "gap_on_a_mesh_that_misses_the_band_edges_eV": 2.02}}, {"height_ang": -10.26, "segregation_energy_eV": {"r2SCAN": 0.049}, "r2SCAN": {"without_the_guest": {"stacking": "cubic", "neighbours_ang": "4 Al at 2.459", "bader_charge_e": -2.11}, "neighbours_ang": "4 Al at 2.473", "move_off_the_site_ang": 0.0, "bader_charge_e": -1.67, "gap_on_a_mesh_that_misses_the_band_edges_eV": 1.94}}, {"height_ang": 12.71, "role": "the reference", "stands_at_eV": 0.0, "r2SCAN": {"without_the_guest": {"stacking": "cubic", "neighbours_ang": "4 Al at 2.459", "bader_charge_e": -2.11}, "neighbours_ang": "4 Al at 2.473", "move_off_the_site_ang": 0.0, "bader_charge_e": -1.67, "gap_on_a_mesh_that_misses_the_band_edges_eV": 1.93}}], "clean_fault_r2SCAN": {"energy_mJ_per_m2": 27.0, "expansion_along_the_normal_ang": 0.024, "volume_for_each_site_ang3": 22.91}, "perfect_crystal_r2SCAN": {"space_group": "F-43m (216)", "unstrained_cell_to_which_the_indices_refer": {"a_ang": 5.679, "b_ang": 5.679, "c_ang": 5.679, "alpha": 90.0, "beta": 90.0, "gamma": 90.0}, "bulk_modulus_at_fixed_shape_and_sites_GPa": 76, "unstrained_gap_eV": 1.81}, "structures_r2SCAN": {"about": "The atoms are those nearest the guest, in Å from it, with z along the fault's normal.", "cell_ang": [[12.047, -6.955, 0.0], [0.0, 13.91, 0.0], [0.0, 0.0, 26.253]], "at_a_height_of_-0.41_ang": ["S 0.000 0.000 0.000", "Al 2.019 1.165 0.826", "Al 0.000 -2.331 0.826", "Al -2.019 1.165 0.826", "Al 0.000 0.000 -2.480", "As 1.984 3.465 -0.011", "As 3.993 -0.014 -0.010", "As -2.009 -3.451 -0.011", "As 2.009 -3.451 -0.011", "As -3.993 -0.015 -0.011", "As -1.984 3.465 -0.010", "As 2.005 1.158 -3.264", "As 1.992 1.150 3.275", "As 0.000 -2.316 -3.264", "As 0.000 -2.299 3.275", "As -2.005 1.158 -3.264", "As -1.991 1.150 3.275", "Al 0.000 0.000 4.134"], "at_the_reference": ["S 0.000 0.000 0.000", "Al -2.019 -1.166 0.824", "Al 0.000 0.000 -2.473", "Al 0.000 2.331 0.824", "Al 2.019 -1.166 0.824", "As -1.986 -1.147 3.265", "As 0.000 2.294 3.265", "As 1.986 -1.147 3.265", "As 2.004 1.157 -3.253", "As 0.000 -2.314 -3.253", "As -2.004 1.157 -3.253", "As 2.006 3.453 -0.009", "As 3.994 0.011 -0.009", "As -1.988 -3.464 -0.009", "As 1.987 -3.464 -0.009", "As -3.994 0.011 -0.009", "As -2.006 3.453 -0.009"]}, "run_times": ["r²SCAN relaxation of the perfect crystal, in our DFT code (2 atoms): 7 s on 8 vCPUs (AMD EPYC).", "r²SCAN relaxation of a fault, with single points of it and of the perfect crystal, in our DFT code, 2 runs (16 to 28 atoms): 43 to 103 s each on 16 vCPUs (AMD EPYC).", "a search of a guest's sites and forms on the learned potential PET-MAD (192 atoms): 56 s on 16 vCPUs (Intel Xeon).", "r²SCAN runs of the wide cell without a guest, in our DFT code, 2 runs (192 atoms): 54 to 117 s each on 16 vCPUs (AMD EPYC, AMD EPYC 9755).", "r²SCAN relaxation and single point of a guest at one site, in our DFT code, 5 runs (192 atoms): 531 to 1,509 s each on 16 vCPUs (Intel Xeon).", "HSE06 single points on r²SCAN's structures, in our DFT code (192 atoms): 53 s on one H100.", "PBEsol search for the perfect crystal's volume, in our DFT code (2 atoms): 4 s on 8 vCPUs (AMD EPYC).", "PBEsol single points on r²SCAN's structures, in our DFT code, 3 runs (192 atoms): 145 to 270 s each on 16 vCPUs (AMD EPYC 9755, Intel Xeon 6975P-C)."]}